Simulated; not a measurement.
{"material": "R3m MoS₂(0001) on R-3m GeSb₂Te₄(0001)", "family": "junctions of semiconductors and insulators", "design": {"substrate": "GeSb2Te4", "film": "MoS2 R3m", "fit": 1}, "method": "One abrupt interface between two stoichiometric slabs in vacuum, at 0 K, with the film strained to the substrate. Indices are on the axes of each space group's standard setting. Each crystal was relaxed beforehand in r²SCAN+rVV10 in VASP. The learned potential PET-MAD ranked its faces and endings, and with D3 chose the arrangement, and but for magnetic metals and some other magnets set the film's thinning and inner displacements and each slab's far face, which DFT holds as they are. r²SCAN+rVV10 in our DFT code (PAW, 480 eV, dipole correction) relaxed up to 6 Å on each side of the interface, and the same atoms of each slab alone, for up to three pairs of endings. The values are those of the pair with the highest work of separation less the cost of its two cuts, which is the potential's less what the bare slabs gain in DFT. Band edges are those of the unstrained bulk crystals in HSE06, plus any spin–orbit shift, lined up by the atoms' potentials in each slab's middle, and followed to the interface along any field there. The spin–orbit shifts of GeSb₂Te₄ are HSE06's own, on that build. They're how far the whole zone's edges move, against the mean potential, when the coupling is turned on. The spin–orbit shifts of MoS₂ are from r²SCAN in VASP.", "check_against_measurements": {"summary": "The valence offsets were compared with published measurements on 103 pairs, whatever face was measured, and the conduction offsets on 40, many of them derived from measured gaps. They were 0.91 and 0.93 eV off (root mean square). Half of the valence offsets were within 0.38 eV, but 19 missed by over 1 eV, and the worst by 3.9 eV. Sorted afterwards, those with a face that is said to be made neutral by a partly filled plane, or with a warning of a field, did no better than predicting no change, and those with a gap of over 6 eV were about 1.2 eV off. The work and the dipole are unchecked. About a fifth of the library was added after this comparison: most of its magnets, ordered alloys and semimetals, every crystal of over 24 atoms, and those with Pr, Nd or a noble gas.", "properties": {"valence offset": {"bar": "missed, with a mean error in a change of 0.92 eV, against a bar of 0.35 and 1.76 for predicting no change", "least_change_taken_as_resolved": "0.95 eV"}, "conduction offset": {"bar": "missed, with a mean error in a change of 0.70 eV, against a bar of 0.35 and 1.42 for predicting no change", "least_change_taken_as_resolved": "0.95 eV"}}}, "known_limit": "Our DFT code often warns that a k-mesh, which is shifted off Γ, lacks the crystal's symmetry. For 107 bulk crystals with that warning, the HSE06 gaps were within 0.1 eV of VASP's. Its effect on the slabs is untested.", "warnings": ["GeSb₂Te₄ is a small ordered cell, which stands for a crystal whose mixed atoms are usually disordered. Its gap and band edges may differ from a random one's by a few tenths of an eV.", "Nothing tests how far the two crystals would react in time, or whether this interface could be grown. Other faces, endings or oxygen contents can give very different values."], "caution": "Some of these results are doubtful; see the notes after them.", "substrate": {"formula": "GeSb2Te4", "space_group": "R-3m", "lattice_lengths_A": [4.26, 4.26, 41.25], "face": "(0001)", "cells_in_the_ending": 1, "outer_planes_before_relaxing": "Te, Sb at 1.7 Å", "on_the_relaxed_bare_face": "each element's outermost atom lies at a depth of 0.0 Å for Te, 1.7 Å for Sb and 5.4 Å for Ge", "hse06_gap_eV": 0.12, "r2scan_rvv10_gap_without_spin_orbit_coupling_eV": 0.31, "spin_orbit_coupling_included": true, "bare_ionisation_energy_eV": 4.61, "bare_electron_affinity_eV": 4.48}, "film": {"formula": "MoS2", "space_group": "R3m", "lattice_lengths_A": [3.178, 3.178, 18.608], "face": "(0001)", "cells_in_the_ending": 1, "outer_planes_before_relaxing": "S, Mo at 1.6 Å", "on_the_relaxed_bare_face": "each element's outermost atom lies at a depth of 0.0 Å for S and 1.5 Å for Mo", "note": "The lattice lengths are the unstrained crystal's, and the bare levels the strained film's.", "hse06_gap_eV": 1.41, "r2scan_rvv10_gap_without_spin_orbit_coupling_eV": 1.02, "spin_orbit_coupling_included": true, "bare_ionisation_energy_eV": 5.8, "bare_electron_affinity_eV": 4.39}, "fit": "7 cells of MoS₂(0001) on 4 of GeSb₂Te₄(0001), with [1-540] along [1-210], in 62.9 Å² and 140 atoms; the film is strained by +1.3% and +1.3% in the plane and −0.4% along its normal", "values": {"valence_offset_eV": -1.0, "conduction_offset_eV": 0.28, "work_of_separation_J_per_m2": 0.28, "shortest_distance_across_A": 3.55, "interface_dipole_eV": 0.19, "alignment": "straddling (type I), with the lower conduction edge in GeSb₂Te₄ and the higher valence edge in GeSb₂Te₄"}, "standard_errors": {}, "definitions": {"valence_offset_eV": "The film's valence edge less the substrate's.", "conduction_offset_eV": "The film's conduction edge less the substrate's.", "work_of_separation_J_per_m2": "The energy to part the interface into two relaxed slabs, with the film still strained.", "shortest_distance_across_A": "The shortest distance between an atom of the substrate and one of the film.", "interface_dipole_eV": "How far joining raises the film's levels against the substrate's, from where a common vacuum level puts them."}, "search": ["the learned potential PET-MAD, with D3's dispersion, relaxed 32 placings, and has a work of separation of 0.30 J/m² for this one", "GeSb₂Te₄ ends, before relaxing and in one cell of its face, in Te, Sb at 1.7 Å", "MoS₂ ends, before relaxing and in one cell of its face, in S, Mo at 1.6 Å"], "other_endings": [], "bonding": "shortest distance across 3.55 Å (S–Te, the film's atom first); contacts within 1.17 times their covalent radii and 0.7 Å of both atoms' shortest: none", "structure": {"cell_A": [[8.52, 0.0, 0.0], [-4.26, 7.378, 0.0], [0.0, 0.0, 64.0]], "symbols": "Te Sb Te Ge Te Sb Te Te Sb Te Ge Te Sb Te Te Sb Te Ge Te Sb Te Te Sb Te Ge Te Sb Te Te Sb Te Ge Te Sb Te Te Sb Te Ge Te Sb Te Te Sb Te Ge Te Sb Te Te Sb Te Ge Te Sb Te S Mo S S Mo S S Mo S S Mo S S Mo S S Mo S S Mo S S Mo S S Mo S S Mo S S Mo S S Mo S S Mo S S Mo S S Mo S S Mo S S Mo S S Mo S S Mo S S Mo S S Mo S S Mo S S Mo S S Mo S S Mo S S Mo S S Mo S S Mo S", "substrate_atoms": 56, "positions_from_the_learned_potential_A": [[0.0, 2.46, 7.3], [2.14, 1.23, 9.0], [0.0, 0.0, 11.01], [-0.0, 2.46, 12.66], [2.13, 1.23, 14.35], [2.13, 3.69, 16.36], [-0.0, 2.46, 18.06], [2.13, 1.23, 21.02], [0.0, 0.0, 22.72], [0.0, 2.46, 24.73], [2.13, 1.23, 26.41], [2.12, 3.69, 28.06], [0.0, 2.46, 30.09], [2.12, 1.23, 31.79], [-2.13, 6.15, 7.3], [0.01, 4.92, 9.0], [-2.13, 3.69, 11.01], [-2.13, 6.15, 12.66], [-0.0, 4.92, 14.35], [-0.0, 7.38, 16.36], [-2.13, 6.15, 18.06], [-0.0, 4.92, 21.02], [-2.13, 3.69, 22.72], [-2.13, 6.15, 24.73], [-0.0, 4.92, 26.41], [4.25, 0.01, 28.06], [-2.13, 6.15, 30.09], [0.03, 4.92, 31.77], [4.26, 2.46, 7.3], [6.4, 1.23, 9.0], [4.26, 0.0, 11.01], [4.26, 2.46, 12.66], [6.39, 1.23, 14.35], [6.39, 3.69, 16.36], [4.26, 2.46, 18.06], [6.39, 1.23, 21.02], [4.26, 0.0, 22.72], [4.26, 2.46, 24.73], [6.39, 1.23, 26.41], [6.39, 3.69, 28.06], [4.25, 2.46, 30.09], [6.36, 1.22, 31.76], [2.13, 6.15, 7.3], [4.27, 4.92, 9.0], [2.13, 3.69, 11.01], [2.13, 6.15, 12.66], [4.26, 4.92, 14.35], [4.26, 7.38, 16.36], [2.13, 6.15, 18.06], [4.26, 4.92, 21.02], [2.13, 3.69, 22.72], [2.13, 6.15, 24.73], [4.26, 4.92, 26.41], [0.01, 0.0, 28.06], [2.12, 6.14, 30.07], [4.25, 4.95, 31.77], [-3.26, 7.04, 56.7], [-2.65, 5.28, 55.16], [-3.26, 7.04, 53.61], [2.22, 1.07, 50.59], [-1.43, 6.69, 49.04], [2.22, 1.07, 47.5], [-1.43, 6.69, 44.41], [-3.25, 7.04, 42.86], [-1.43, 6.69, 41.32], [-3.26, 7.05, 38.29], [-2.66, 5.28, 36.75], [-3.26, 7.04, 35.2], [2.22, 5.99, 56.7], [2.83, 4.23, 55.16], [2.22, 5.99, 53.61], [7.7, 0.01, 50.59], [4.05, 5.64, 49.04], [7.7, 0.01, 47.5], [4.05, 5.64, 44.41], [2.22, 5.99, 42.86], [4.05, 5.63, 41.32], [2.22, 5.99, 38.29], [2.83, 4.23, 36.74], [2.22, 5.99, 35.2], [4.65, 3.88, 56.7], [5.26, 2.12, 55.16], [4.65, 3.88, 53.61], [-2.64, 5.28, 50.59], [-2.04, 3.53, 49.04], [-2.65, 5.28, 47.5], [-2.04, 3.53, 44.41], [4.66, 3.88, 42.86], [6.48, 3.53, 41.32], [4.65, 3.88, 38.29], [5.26, 2.12, 36.75], [4.66, 3.87, 35.21], [-0.82, 4.93, 56.7], [-0.21, 3.17, 55.16], [-0.83, 4.93, 53.61], [0.4, 6.34, 50.59], [1.01, 4.58, 49.04], [0.4, 6.34, 47.5], [1.01, 4.58, 44.41], [-0.82, 4.93, 42.86], [1.01, 4.58, 41.32], [-0.82, 4.94, 38.3], [-0.21, 3.18, 36.75], [-0.83, 4.93, 35.22], [1.61, 2.82, 56.7], [2.22, 1.07, 55.16], [1.61, 2.82, 53.61], [2.83, 4.23, 50.59], [3.44, 2.47, 49.04], [2.83, 4.23, 47.5], [3.44, 2.47, 44.41], [1.61, 2.82, 42.86], [3.44, 2.47, 41.32], [1.61, 2.82, 38.29], [2.22, 1.07, 36.74], [1.61, 2.83, 35.2], [4.04, 0.72, 56.7], [0.39, 6.34, 55.16], [4.04, 0.72, 53.61], [5.27, 2.12, 50.59], [5.87, 0.37, 49.04], [5.27, 2.12, 47.5], [5.88, 0.36, 44.41], [4.05, 0.72, 42.86], [5.87, 0.36, 41.32], [4.04, 0.72, 38.29], [0.39, 6.34, 36.74], [4.05, 0.71, 35.2], [7.09, 1.77, 56.7], [7.7, 0.01, 55.16], [7.09, 1.77, 53.61], [-0.21, 3.18, 50.59], [0.4, 1.42, 49.04], [-0.21, 3.18, 47.5], [0.4, 1.42, 44.41], [7.09, 1.77, 42.86], [0.4, 1.42, 41.32], [7.09, 1.77, 38.3], [7.7, 0.01, 36.74], [7.1, 1.78, 35.21]], "relaxed_positions_A": [[0.0, 2.46, 7.3], [2.14, 1.23, 9.0], [0.0, 0.0, 11.01], [0.0, 2.46, 12.66], [2.13, 1.23, 14.35], [2.13, 3.69, 16.36], [0.0, 2.46, 18.06], [2.13, 1.23, 21.02], [0.0, 0.0, 22.72], [0.0, 2.46, 24.73], [2.13, 1.23, 26.41], [2.14, 3.67, 28.09], [-0.01, 2.47, 30.09], [2.15, 1.21, 31.8], [-2.13, 6.15, 7.3], [0.01, 4.92, 9.0], [-2.13, 3.69, 11.01], [-2.13, 6.15, 12.66], [0.0, 4.92, 14.35], [0.0, 7.38, 16.36], [-2.13, 6.15, 18.06], [0.0, 4.92, 21.02], [-2.13, 3.69, 22.72], [-2.13, 6.15, 24.73], [0.0, 4.92, 26.41], [4.28, -0.0, 28.09], [-2.15, 6.16, 30.09], [0.05, 4.91, 31.78], [4.26, 2.46, 7.3], [6.4, 1.23, 9.0], [4.26, 0.0, 11.01], [4.26, 2.46, 12.66], [6.39, 1.23, 14.35], [6.39, 3.69, 16.36], [4.26, 2.46, 18.06], [6.39, 1.23, 21.02], [4.26, 0.0, 22.72], [4.26, 2.46, 24.73], [6.39, 1.23, 26.41], [6.41, 3.68, 28.1], [4.24, 2.47, 30.09], [6.39, 1.2, 31.78], [2.13, 6.15, 7.3], [4.27, 4.92, 9.0], [2.13, 3.69, 11.01], [2.13, 6.15, 12.66], [4.26, 4.92, 14.35], [4.26, 7.38, 16.36], [2.13, 6.15, 18.06], [4.26, 4.92, 21.02], [2.13, 3.69, 22.72], [2.13, 6.15, 24.73], [4.26, 4.92, 26.41], [0.03, -0.01, 28.09], [2.12, 6.16, 30.07], [4.27, 4.93, 31.79], [-3.26, 7.04, 56.74], [-2.65, 5.28, 55.19], [-3.26, 7.04, 53.65], [2.22, 1.07, 50.62], [-1.43, 6.69, 49.08], [2.22, 1.07, 47.53], [-1.43, 6.69, 44.44], [-3.26, 7.04, 42.9], [-1.43, 6.69, 41.35], [-3.26, 7.05, 38.29], [-2.65, 5.28, 36.76], [-3.26, 7.04, 35.21], [2.22, 5.99, 56.74], [2.82, 4.23, 55.19], [2.21, 5.99, 53.65], [7.7, 0.01, 50.62], [4.05, 5.64, 49.08], [7.7, 0.01, 47.53], [4.05, 5.64, 44.44], [2.22, 5.99, 42.9], [4.04, 5.64, 41.35], [2.22, 5.99, 38.29], [2.83, 4.23, 36.75], [2.22, 5.99, 35.2], [4.65, 3.88, 56.74], [5.26, 2.12, 55.19], [4.65, 3.88, 53.65], [-2.65, 5.28, 50.62], [-2.04, 3.53, 49.08], [-2.65, 5.28, 47.53], [-2.04, 3.53, 44.44], [4.65, 3.88, 42.9], [6.48, 3.53, 41.35], [4.65, 3.88, 38.3], [5.26, 2.12, 36.76], [4.66, 3.87, 35.22], [-0.83, 4.93, 56.74], [-0.22, 3.18, 55.19], [-0.83, 4.93, 53.65], [0.39, 6.34, 50.62], [1.0, 4.58, 49.08], [0.39, 6.34, 47.53], [1.0, 4.58, 44.44], [-0.82, 4.93, 42.9], [1.0, 4.58, 41.35], [-0.82, 4.94, 38.3], [-0.21, 3.18, 36.76], [-0.84, 4.93, 35.23], [1.61, 2.83, 56.74], [2.22, 1.07, 55.19], [1.61, 2.83, 53.65], [2.83, 4.23, 50.62], [3.44, 2.47, 49.08], [2.83, 4.23, 47.53], [3.44, 2.47, 44.44], [1.61, 2.83, 42.9], [3.44, 2.47, 41.35], [1.62, 2.82, 38.29], [2.22, 1.07, 36.75], [1.61, 2.83, 35.21], [4.04, 0.72, 56.74], [0.39, 6.34, 55.19], [4.04, 0.72, 53.65], [5.26, 2.12, 50.62], [5.87, 0.37, 49.08], [5.26, 2.12, 47.53], [5.87, 0.37, 44.44], [4.05, 0.72, 42.9], [5.87, 0.37, 41.35], [4.04, 0.71, 38.29], [0.39, 6.34, 36.75], [4.05, 0.72, 35.2], [7.08, 1.77, 56.74], [7.69, 0.01, 55.19], [7.08, 1.77, 53.65], [-0.21, 3.18, 50.62], [0.39, 1.42, 49.08], [-0.22, 3.18, 47.53], [0.39, 1.42, 44.44], [7.09, 1.77, 42.9], [0.39, 1.42, 41.35], [7.09, 1.77, 38.3], [7.7, 0.01, 36.75], [7.09, 1.78, 35.22]], "largest_force_eV_per_A": 0.023}, "notes_on_the_results": {"warnings": ["Spin–orbit coupling may close or invert GeSb₂Te₄'s gap, so its edges may be out by a few tenths of an eV.", "The comparison with measurements had no search of the whole zone, and took every spin–orbit shift from r²SCAN, so it doesn't test how the edges of GeSb₂Te₄ are found here."]}, "run_times": ["structure search with the learned potential PET-MAD and D3 (140 atoms): 211 s on 16 vCPUs (AMD EPYC).", "r²SCAN+rVV10 potentials and edges of a bulk crystal in our DFT code, 2 runs (3 to 7 atoms): 9 to 18 s each on 16 vCPUs (AMD EPYC, Intel Xeon).", "HSE06 band edges of a bulk crystal in our DFT code, 2 runs (3 to 7 atoms): 17 to 31 s each on 16 vCPUs (AMD EPYC).", "r²SCAN+rVV10 relaxation of a slab in our DFT code, 3 runs (56 to 140 atoms): 39 to 140 s each on 16 vCPUs (AMD EPYC, Intel Xeon).", "r²SCAN+rVV10 single point of a slab in our DFT code, 3 runs (56 to 140 atoms): 46 to 250 s each on 16 vCPUs (AMD EPYC).", "HSE06 band edges of GeSb₂Te₄, at listed points and over the zone, in our DFT code (7 atoms): 35 s on 16 vCPUs (Intel Xeon).", "HSE06 band edges of GeSb₂Te₄ over the zone, without and with spin–orbit coupling, each started from r²SCAN, in our DFT code (7 atoms): 131 s on 16 vCPUs (Intel Xeon).", "HSE06 band edges of MoS₂, at listed points and over the zone, in our DFT code (3 atoms): 16 s on 16 vCPUs (AMD EPYC)."]}